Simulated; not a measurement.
{"series": "Adsorption of the monoaminosilanes on bare bixbyite Y₂O₃(111)", "what_changes": "the amino group", "about": "These values are gathered from the members' own records, and the series may have further members that aren't given here. A pair of members is compared in the methods that have both. The methods disagree on it if two put it in opposite orders, each by more than any stated margin, and it's otherwise too close to tell if one is within that margin. Signs are counted likewise. A percentage is null where the mean size is within the margin. Agreement between methods doesn't show that they're right.", "quantities": [{"quantity": "adsorption energy, in eV", "methods_and_checks": ["Plane-wave PAW DFT, with one adsorbate in a periodic slab's cell. A learned potential proposed the poses, r²SCAN+rVV10 relaxed the best, and the other functionals took its lowest structure, which they relaxed again on metals and left as it was elsewhere, so another form may be lower in them. Each value is for the lowest structure found in which the adsorbate stays whole, counted from the clean slab and the free adsorbate, and is negative for binding. A member that reacted in every start, or in effect in its lowest structure, is missing. Reactions weren't searched for and no barrier was calculated, so a member with no remark on a lower product may be only metastable too. Members can also differ in their cell, as each one's coverage shows, and unlike surfaces in their slab's thickness and in how fully they're ended."], "members": [{"member": "SiH3(NMe2)", "note": "0.5 per nm²; Si bonded to the surface's O at 1.72 Å; its class is unchecked against measurements", "r²SCAN+rVV10": -1.8, "rev-vdW-DF2": -1.46, "RPBE-D3": -1.31, "HSE06-D3": -2.0, "ωB97M-V": -1.84}, {"member": "SiH3(NiPr2)", "note": "0.5 per nm²; Si bonded to the surface's O at 1.70 Å; its class is unchecked against measurements", "r²SCAN+rVV10": -1.79, "rev-vdW-DF2": -1.4, "RPBE-D3": -1.38, "HSE06-D3": -2.09, "ωB97M-V": -1.86}, {"member": "SiH3(NSi2H6)", "note": "0.5 per nm²; Si bonded to the surface's O at 1.66 Å; the search also met a lower product of a reaction, at -2.72 eV in r²SCAN+rVV10; its class is unchecked against measurements", "r²SCAN+rVV10": -2.07, "rev-vdW-DF2": -1.69, "RPBE-D3": -1.62, "HSE06-D3": -2.44, "ωB97M-V": -2.04}], "agreement": {"margin": 0.05, "all methods": {"on_each_member's_sign": {"agree": 3, "disagree": 0}, "on_each_pair's_order": {"agree": 2, "disagree": 1}}, "rev-vdW-DF2 against r²SCAN+rVV10": {"on_each_member's_sign": {"agree": 3, "disagree": 0}, "on_each_pair's_order": {"agree": 2, "disagree": 0, "too_close_to_tell": 1}, "mean_difference": 0.37, "mean_absolute_difference_as_percent_of_the_mean_size": 19.6, "mean_absolute_difference_in_changes_between_members_as_percent_of_their_mean_size": 17.9}, "RPBE-D3 against r²SCAN+rVV10": {"on_each_member's_sign": {"agree": 3, "disagree": 0}, "on_each_pair's_order": {"agree": 2, "disagree": 0, "too_close_to_tell": 1}, "mean_difference": 0.45, "mean_absolute_difference_as_percent_of_the_mean_size": 23.9, "mean_absolute_difference_in_changes_between_members_as_percent_of_their_mean_size": 28.6}, "HSE06-D3 against r²SCAN+rVV10": {"on_each_member's_sign": {"agree": 3, "disagree": 0}, "on_each_pair's_order": {"agree": 2, "disagree": 0, "too_close_to_tell": 1}, "mean_difference": -0.29, "mean_absolute_difference_as_percent_of_the_mean_size": 15.4, "mean_absolute_difference_in_changes_between_members_as_percent_of_their_mean_size": 60.7}, "ωB97M-V against r²SCAN+rVV10": {"on_each_member's_sign": {"agree": 3, "disagree": 0}, "on_each_pair's_order": {"agree": 2, "disagree": 0, "too_close_to_tell": 1}, "mean_difference": -0.0267, "mean_absolute_difference_as_percent_of_the_mean_size": 2.5, "mean_absolute_difference_in_changes_between_members_as_percent_of_their_mean_size": 35.7}}}]}